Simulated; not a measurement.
{"series": "Wet etching by OH⁻, with 1 further water molecule: M(OH)₂(H₂O)–AsH₂", "what_changes": "the element M", "about": "These values are gathered from the members' own records, and the series may have further members that aren't given here. A pair of members is compared in the methods that have both. The methods disagree on it if two put it in opposite orders, each by more than any stated margin, and it's otherwise too close to tell if one is within that margin. Signs are counted likewise. A percentage is null where the mean size is within the margin. Agreement between methods doesn't show that they're right.", "quantities": [{"quantity": "the free-energy barrier at 25 °C, in kJ/mol, as the largest rise from the separate reactants, their complex or an intermediate", "methods_and_checks": ["Each cluster is a free molecule, whose name gives the bond that breaks after a dash, or as atoms 1 and 2 of its SMILES, and one step's rate isn't a film's etch rate. The functionals' values are def2-TZVPD single points by PySCF 2.15.1, in SMD water unless another continuum is named, on B3LYP-D4's structures, which a learned potential proposed, and with B3LYP-D4's vibrations. Any CCSD(T) is Psi4 1.11's DLPNO, with MP2's correction to the basis limit and ωB97M-V's solvation. The separate reactants are the cluster alone, and the etchant with its waters, each at 1 mol/L but for water, which is pure. Every method's barrier is along the path whose top is the lowest found by ωB97M-V, though it may start from a minimum beside that path, and every method's highest free energy is on that same path, which needn't be the lowest by the other methods. These calculations missed their check against measurements. ωB97M-V's barriers are 13 kJ/mol (17%) off on average for molecules in water, and order 49 of 53 clearly different pairs rightly, but its differences are about as far off as the measured ones are large. Against films' etch rates it's 27 kJ/mol (30%) off for Si, Ge and their compounds, and 44 (54%) too low for metals' oxides. It orders only 24 of 35 clear pairs of films rightly, and wrongly makes nitride faster than silica in dilute HF, and Ge slower than Si in H₂O₂.", "A metal starts with at most four neighbours here, fewer than it has in many solids, and so may react far more easily than its film. Its levels include its uptake of water, which is taken to be fast, so they aren't like for like with a nonmetal's. It can take up only the case's own few waters, which it shares with any second metal, so it may still have too few.", "The continuum alone hydrates a small ion too weakly, so with few waters the separate reactants lie too high, by tens of kJ/mol where there are none, and the levels above them are too low. The barrier can still be much higher, with so little water to carry a proton or hydrate the group that leaves.", "Water's own path also runs in such a bath, so a barrier above water's doesn't mean that this etchant slows the step."], "members": [{"member": "Ga(OH)₂(H₂O)–AsH₂", "note": "Hydrolysis.", "ωB97M-V": 89.3, "PBE0-D3(BJ)": 93.5, "r²SCAN-D4": 90.5, "LC-ωPBE-D3(BJ)": 94.8, "CCSD(T)": 93.6, "ωB97M-V in C-PCM": 85.4}, {"member": "In(OH)₂(H₂O)–AsH₂", "note": "Hydrolysis.", "ωB97M-V": 107.4, "PBE0-D3(BJ)": 113.9, "r²SCAN-D4": 104.9, "LC-ωPBE-D3(BJ)": 105.4, "CCSD(T)": 108.0, "ωB97M-V in C-PCM": 107.9}], "agreement": {"margin": 4.0, "all methods": {"on_each_member's_sign": {"agree": 2, "disagree": 0}, "on_each_pair's_order": {"agree": 1, "disagree": 0}}, "PBE0-D3(BJ) against ωB97M-V": {"on_each_member's_sign": {"agree": 2, "disagree": 0}, "on_each_pair's_order": {"agree": 1, "disagree": 0}, "mean_difference": 5.35, "mean_absolute_difference_as_percent_of_the_mean_size": 5.4, "mean_absolute_difference_in_changes_between_members_as_percent_of_their_mean_size": 12.7}, "r²SCAN-D4 against ωB97M-V": {"on_each_member's_sign": {"agree": 2, "disagree": 0}, "on_each_pair's_order": {"agree": 1, "disagree": 0}, "mean_difference": -0.65, "mean_absolute_difference_as_percent_of_the_mean_size": 1.9, "mean_absolute_difference_in_changes_between_members_as_percent_of_their_mean_size": 20.4}, "LC-ωPBE-D3(BJ) against ωB97M-V": {"on_each_member's_sign": {"agree": 2, "disagree": 0}, "on_each_pair's_order": {"agree": 1, "disagree": 0}, "mean_difference": 1.75, "mean_absolute_difference_as_percent_of_the_mean_size": 3.8, "mean_absolute_difference_in_changes_between_members_as_percent_of_their_mean_size": 41.4}, "CCSD(T) against ωB97M-V": {"on_each_member's_sign": {"agree": 2, "disagree": 0}, "on_each_pair's_order": {"agree": 1, "disagree": 0}, "mean_difference": 2.45, "mean_absolute_difference_as_percent_of_the_mean_size": 2.5, "mean_absolute_difference_in_changes_between_members_as_percent_of_their_mean_size": 20.4}, "ωB97M-V in C-PCM against ωB97M-V": {"on_each_member's_sign": {"agree": 2, "disagree": 0}, "on_each_pair's_order": {"agree": 1, "disagree": 0}, "mean_difference": -1.7, "mean_absolute_difference_as_percent_of_the_mean_size": 2.2, "mean_absolute_difference_in_changes_between_members_as_percent_of_their_mean_size": 24.3}}}, {"quantity": "the path's highest free energy above the separate reactants at 25 °C, in kJ/mol", "methods_and_checks": ["Each cluster is a free molecule, whose name gives the bond that breaks after a dash, or as atoms 1 and 2 of its SMILES, and one step's rate isn't a film's etch rate. The functionals' values are def2-TZVPD single points by PySCF 2.15.1, in SMD water unless another continuum is named, on B3LYP-D4's structures, which a learned potential proposed, and with B3LYP-D4's vibrations. Any CCSD(T) is Psi4 1.11's DLPNO, with MP2's correction to the basis limit and ωB97M-V's solvation. The separate reactants are the cluster alone, and the etchant with its waters, each at 1 mol/L but for water, which is pure. Every method's barrier is along the path whose top is the lowest found by ωB97M-V, though it may start from a minimum beside that path, and every method's highest free energy is on that same path, which needn't be the lowest by the other methods. These calculations missed their check against measurements. ωB97M-V's barriers are 13 kJ/mol (17%) off on average for molecules in water, and order 49 of 53 clearly different pairs rightly, but its differences are about as far off as the measured ones are large. Against films' etch rates it's 27 kJ/mol (30%) off for Si, Ge and their compounds, and 44 (54%) too low for metals' oxides. It orders only 24 of 35 clear pairs of films rightly, and wrongly makes nitride faster than silica in dilute HF, and Ge slower than Si in H₂O₂.", "A metal starts with at most four neighbours here, fewer than it has in many solids, and so may react far more easily than its film. Its levels include its uptake of water, which is taken to be fast, so they aren't like for like with a nonmetal's. It can take up only the case's own few waters, which it shares with any second metal, so it may still have too few.", "The continuum alone hydrates a small ion too weakly, so with few waters the separate reactants lie too high, by tens of kJ/mol where there are none, and the levels above them are too low. The barrier can still be much higher, with so little water to carry a proton or hydrate the group that leaves.", "Water's own path also runs in such a bath, so a barrier above water's doesn't mean that this etchant slows the step."], "members": [{"member": "Ga(OH)₂(H₂O)–AsH₂", "ωB97M-V": 21.7, "PBE0-D3(BJ)": 23.8, "r²SCAN-D4": 17.8, "LC-ωPBE-D3(BJ)": 28.0, "CCSD(T)": 23.5, "ωB97M-V in C-PCM": -12.3}, {"member": "In(OH)₂(H₂O)–AsH₂", "ωB97M-V": 56.9, "PBE0-D3(BJ)": 62.3, "r²SCAN-D4": 48.6, "LC-ωPBE-D3(BJ)": 57.6, "CCSD(T)": 54.5, "ωB97M-V in C-PCM": 23.7}], "agreement": {"margin": 4.0, "all methods": {"on_each_member's_sign": {"agree": 1, "disagree": 1}, "on_each_pair's_order": {"agree": 1, "disagree": 0}}, "PBE0-D3(BJ) against ωB97M-V": {"on_each_member's_sign": {"agree": 2, "disagree": 0}, "on_each_pair's_order": {"agree": 1, "disagree": 0}, "mean_difference": 3.75, "mean_absolute_difference_as_percent_of_the_mean_size": 9.5, "mean_absolute_difference_in_changes_between_members_as_percent_of_their_mean_size": 9.4}, "r²SCAN-D4 against ωB97M-V": {"on_each_member's_sign": {"agree": 2, "disagree": 0}, "on_each_pair's_order": {"agree": 1, "disagree": 0}, "mean_difference": -6.1, "mean_absolute_difference_as_percent_of_the_mean_size": 15.5, "mean_absolute_difference_in_changes_between_members_as_percent_of_their_mean_size": 12.5}, "LC-ωPBE-D3(BJ) against ωB97M-V": {"on_each_member's_sign": {"agree": 2, "disagree": 0}, "on_each_pair's_order": {"agree": 1, "disagree": 0}, "mean_difference": 3.5, "mean_absolute_difference_as_percent_of_the_mean_size": 8.9, "mean_absolute_difference_in_changes_between_members_as_percent_of_their_mean_size": 15.9}, "CCSD(T) against ωB97M-V": {"on_each_member's_sign": {"agree": 2, "disagree": 0}, "on_each_pair's_order": {"agree": 1, "disagree": 0}, "mean_difference": -0.3, "mean_absolute_difference_as_percent_of_the_mean_size": 5.3, "mean_absolute_difference_in_changes_between_members_as_percent_of_their_mean_size": 11.9}, "ωB97M-V in C-PCM against ωB97M-V": {"on_each_member's_sign": {"agree": 1, "disagree": 1}, "on_each_pair's_order": {"agree": 1, "disagree": 0}, "mean_difference": -33.6, "mean_absolute_difference_as_percent_of_the_mean_size": 85.5, "mean_absolute_difference_in_changes_between_members_as_percent_of_their_mean_size": 2.3}}}]}